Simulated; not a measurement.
{"title": "On bare rutile SnO₂(110), one Sn atom takes 3 hfac", "sort": "removal by an acid", "series": [{"series": "On oxides, a metal atom takes 3 hfac", "what_changes": "the surface", "here": "bare rutile SnO₂(110)"}, {"series": "On the (110) face of a rutile dioxide, a metal atom takes 3 hfac", "what_changes": "the compound", "here": "SnO₂"}, {"series": "On bare rutile SnO₂(110), one Sn atom takes 3 of an anionic ligand", "what_changes": "the ligand", "here": "hfac"}, {"series": "On bare rutile SnO₂(110), one Sn atom takes one hfac after another", "what_changes": "their number", "here": 3}], "method": "The structures were to be converged with r²SCAN+rVV10 on a slab, in the DFT code, after any search for them with a learned potential.", "no_result": "In 144 relaxations, from the site as it was prepared, the potential found no minimum for the Sn atom with 3 hfac on it, or for a state on the way to it. Most often a ligand was no longer bonded to the reacting atom.", "run_times": ["r²SCAN+rVV10 relaxation, with the learned potential PET-MAD choosing the steps (144 atoms): 77 s on 16 vCPUs (AMD EPYC).", "r²SCAN+rVV10 single point, with a search for lower electronic states (144 atoms): 75 s on 16 vCPUs (AMD EPYC).", "search for low forms with the learned potential PET-MAD and D3(BJ), 4 runs (144 to 159 atoms): 1,100 to 3,445 s each on 16 vCPUs (AMD EPYC, Intel Xeon).", "search for low forms with the learned potential PET-MAD and D3(BJ) (144 atoms): 1,638 s on 32 vCPUs (Intel Xeon).", "rev-vdW-DF2 single point, with a search for lower electronic states (144 atoms): 55 s on 16 vCPUs (AMD EPYC).", "RPBE single point, with a search for lower electronic states (144 atoms): 53 s on 16 vCPUs (AMD EPYC).", "HSE06-D3(BJ) single point, with a search for lower electronic states (144 atoms): 14 s on one H200.", "ωB97M-V single point, with a search for lower electronic states (144 atoms): 31 s on one H200.", "search for a molecule's low forms with the learned potential OrbMol-v2 (15 atoms): 82 s on 8 vCPUs (AMD EPYC).", "r²SCAN+rVV10 relaxation of a molecule in the DFT code, with the learned potential OrbMol-v2 choosing the steps (15 atoms): 27 s on 16 vCPUs (AMD EPYC).", "r²SCAN+rVV10 single point of a molecule in the DFT code, with a search for lower electronic states (15 atoms): 29 s on 16 vCPUs (AMD EPYC).", "rev-vdW-DF2 single point of a molecule in the DFT code, with a search for lower electronic states (15 atoms): 20 s on 16 vCPUs (AMD EPYC).", "RPBE single point of a molecule in the DFT code, with a search for lower electronic states (15 atoms): 13 s on 16 vCPUs (AMD EPYC).", "HSE06-D3(BJ) single point of a molecule in the DFT code, with a search for lower electronic states (15 atoms): 19 s on one H200.", "ωB97M-V single point of a molecule in the DFT code, with a search for lower electronic states (15 atoms): 22 s on one H200."]}